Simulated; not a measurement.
{"formula": "TaNb12Ir3", "space_group": "Pmmm", "property": "Bader charges", "method": {"name": "r²SCAN, with Bader's analysis of the density", "program": "our DFT code", "known_error": "In our tests on over 100 crystals, our DFT code's and VASP's mean charges of an element differed by 0.01 e in the median, and by about 0.3 e at most, in perchlorates, where our DFT code's match a calculation with all the electrons."}, "notes": ["Sites are numbered by element in the order of the structure's list, and are given only where an element's atoms differ by 0.05 e or more.", "A Bader charge is not an oxidation state: in a salt it's usually smaller, and in an alloy it also counts how the atoms share the space.", "Our own script averages the atoms' charges, and gives any maximum of the density on a bond between two like atoms of a non-metal or metalloid to those atoms.", "Electrons between the atoms, as in an electride, count as an atom's unless the density has a maximum there.", "The values leave out spin–orbit coupling."], "structure": {"cell": {"a": 5.167, "b": 5.179, "c": 10.39}, "sites": [["Ta", "1a", 0, 0, 0], ["Nb", "2k", 0.2532, 0.5, 0], ["Nb", "2l", 0.25, 0.5, 0.5], ["Nb", "2s", 0.5, 0, 0.131], ["Nb", "2s", 0.5, 0, 0.379], ["Nb", "4u", 0, 0.2512, 0.2521], ["Ir", "1c", 0, 0, 0.5], ["Ir", "2t", 0.5, 0.5, 0.2528]], "relaxed_in": "r²SCAN", "starting_structure": "a guess, made by putting other elements into another crystal's structure, and relaxing or resizing it with learned potentials"}, "values": {"mean_charges_e": {"Ta": -0.51, "Nb": 0.6, "Ir": -2.25}, "charges_of_unlike_sites_e": {"Nb1": 0.43, "Nb2": 0.77, "Nb3": 0.49, "Nb4": 0.74, "Nb5": 0.61}, "mean_basin_volumes_Å3": {"Ta": 20.0, "Nb": 15.5, "Ir": 24.1}}, "ground_state": {"method": "r²SCAN", "program": "our DFT code", "energy_above_hull_meV_per_atom": 6, "magnetic_order": "none"}, "run_times": {"this_property": ["Our DFT code, r²SCAN single point with Bader charges (16 atoms, 320 k-points): 38 s on 16 vCPUs (Intel Xeon)."]}}